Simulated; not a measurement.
{"series": "Selective deposition: Ru(EtCp)₂ [bis(ethylcyclopentadienyl)ruthenium] on a layer of each inhibitor on TiN(111), with a full layer of O in the places of the next N, and H on one O in three", "what_changes": "the inhibitor", "about": "These values are gathered from the members' own records, and the series may have further members that aren't given here. A pair of members is compared in the methods that have both. The methods disagree on it if two put it in opposite orders, each by more than any stated margin, and it's otherwise too close to tell if one is within that margin. Signs are counted likewise. A percentage is null where the mean size is within the margin. Agreement between methods doesn't show that they're right.", "quantities": [{"quantity": "the whole precursor's adsorption energy on the full layer, in eV", "methods_and_checks": ["Plane-wave PAW DFT on slabs in the DFT code. Learned potentials proposed the structures, r²SCAN+rVV10 converged them, and any other method is a single point on those. Energies have no zero-point terms. Each member has the fastest of its searched reactions, by transition-state theory at 250 °C and 10 Pa, so the sort can change along the series. A product can fall back until its by-product leaves, or until a further step uses it up, which is assumed to take a second. An H atom that splits off an arriving molecule on a metal is assumed not to return. The layer is one packing in a small periodic cell, on an ideal slab, and a missing molecule repeats in every cell. A real layer has a range of gaps, and boundaries and dirt, and can spread aside to make room. A co-reactant can also change it, as by hydrolysing a silane's remaining ligands. So these numbers don't say whether a real film grows. No barrier in a layer has been checked against a measurement. Forty cases on layers were searched again, from another seed and with twice the effort. In r²SCAN+rVV10, 76 bound states moved by 0.06 eV on average (5% of the binding), and three were lower by 0.2 to 0.9 eV. 126 reactions' tops moved by 0.15 eV (13% of their mean distance from the gas's level): 12 were lower by 0.2 to 1.3 eV, and 14 higher by 0.2 to 1.0. So the fastest rate at 250 °C moved over a hundredfold on 17 of 75 faces. Both searches share their potentials and their rules for sites, and can miss the same path. These are calculated steps on ideal slabs, and no forecast of whether or where a film grows, even where the methods agree. A rule that we built on such steps called 22 of 50 published cases of selective deposition rightly (44%), where always saying “no selectivity” gets 25. Our oxidised TiN ends in a closed, ordered layer, in which each O is bonded to three Ti, with no terminal OH or open Ti. In r²SCAN+rVV10 at 250 °C, eight inhibitors reacted 3 to 26 decades more slowly on it than on our amorphous TiO₂, so a real, disordered oxide on TiN may be far more reactive."], "members": [{"member": "Si(nPr)(OMe)₃ [trimethoxy(propyl)silane]", "r²SCAN+rVV10": -0.84, "rev-vdW-DF2": -0.69, "optB88-vdW": -1.03}]}, {"quantity": "the energy of the fastest reaction's top on the full layer, from the reactants, in eV", "methods_and_checks": ["Plane-wave PAW DFT on slabs in the DFT code. Learned potentials proposed the structures, r²SCAN+rVV10 converged them, and any other method is a single point on those. Energies have no zero-point terms. Each member has the fastest of its searched reactions, by transition-state theory at 250 °C and 10 Pa, so the sort can change along the series. A product can fall back until its by-product leaves, or until a further step uses it up, which is assumed to take a second. An H atom that splits off an arriving molecule on a metal is assumed not to return. The layer is one packing in a small periodic cell, on an ideal slab, and a missing molecule repeats in every cell. A real layer has a range of gaps, and boundaries and dirt, and can spread aside to make room. A co-reactant can also change it, as by hydrolysing a silane's remaining ligands. So these numbers don't say whether a real film grows. No barrier in a layer has been checked against a measurement. Forty cases on layers were searched again, from another seed and with twice the effort. In r²SCAN+rVV10, 76 bound states moved by 0.06 eV on average (5% of the binding), and three were lower by 0.2 to 0.9 eV. 126 reactions' tops moved by 0.15 eV (13% of their mean distance from the gas's level): 12 were lower by 0.2 to 1.3 eV, and 14 higher by 0.2 to 1.0. So the fastest rate at 250 °C moved over a hundredfold on 17 of 75 faces. Both searches share their potentials and their rules for sites, and can miss the same path. These are calculated steps on ideal slabs, and no forecast of whether or where a film grows, even where the methods agree. A rule that we built on such steps called 22 of 50 published cases of selective deposition rightly (44%), where always saying “no selectivity” gets 25. Our oxidised TiN ends in a closed, ordered layer, in which each O is bonded to three Ti, with no terminal OH or open Ti. In r²SCAN+rVV10 at 250 °C, eight inhibitors reacted 3 to 26 decades more slowly on it than on our amorphous TiO₂, so a real, disordered oxide on TiN may be far more reactive."], "members": [{"member": "Si(nPr)(OMe)₃ [trimethoxy(propyl)silane]", "note": "O–H* + Ru(EtCp)₂ → O–Ru(EtCp)* + EtCpH.", "r²SCAN+rVV10": 1.94, "rev-vdW-DF2": 2.14, "optB88-vdW": 1.58}]}, {"quantity": "the whole precursor's adsorption energy on the layer with one molecule missing, in eV", "methods_and_checks": ["Plane-wave PAW DFT on slabs in the DFT code. Learned potentials proposed the structures, r²SCAN+rVV10 converged them, and any other method is a single point on those. Energies have no zero-point terms. Each member has the fastest of its searched reactions, by transition-state theory at 250 °C and 10 Pa, so the sort can change along the series. A product can fall back until its by-product leaves, or until a further step uses it up, which is assumed to take a second. An H atom that splits off an arriving molecule on a metal is assumed not to return. The layer is one packing in a small periodic cell, on an ideal slab, and a missing molecule repeats in every cell. A real layer has a range of gaps, and boundaries and dirt, and can spread aside to make room. A co-reactant can also change it, as by hydrolysing a silane's remaining ligands. So these numbers don't say whether a real film grows. No barrier in a layer has been checked against a measurement. Forty cases on layers were searched again, from another seed and with twice the effort. In r²SCAN+rVV10, 76 bound states moved by 0.06 eV on average (5% of the binding), and three were lower by 0.2 to 0.9 eV. 126 reactions' tops moved by 0.15 eV (13% of their mean distance from the gas's level): 12 were lower by 0.2 to 1.3 eV, and 14 higher by 0.2 to 1.0. So the fastest rate at 250 °C moved over a hundredfold on 17 of 75 faces. Both searches share their potentials and their rules for sites, and can miss the same path. These are calculated steps on ideal slabs, and no forecast of whether or where a film grows, even where the methods agree. A rule that we built on such steps called 22 of 50 published cases of selective deposition rightly (44%), where always saying “no selectivity” gets 25. Our oxidised TiN ends in a closed, ordered layer, in which each O is bonded to three Ti, with no terminal OH or open Ti. In r²SCAN+rVV10 at 250 °C, eight inhibitors reacted 3 to 26 decades more slowly on it than on our amorphous TiO₂, so a real, disordered oxide on TiN may be far more reactive."], "members": [{"member": "Si(nPr)(OMe)₃ [trimethoxy(propyl)silane]", "r²SCAN+rVV10": -1.45, "rev-vdW-DF2": -1.31, "optB88-vdW": -1.73}]}]}